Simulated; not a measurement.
{"material": "Pnma GeS(100) on Pnma BiF₃(100)", "family": "junctions of semiconductors and insulators", "design": {"substrate": "BiF3", "film": "GeS", "fit": 1}, "method": "One abrupt interface between two stoichiometric slabs in vacuum, at 0 K, with the film strained to the substrate. Indices are on the axes of each space group's standard setting. Each crystal was relaxed beforehand in r²SCAN+rVV10 in VASP. The learned potential PET-MAD ranked its faces and endings, and with D3 chose the arrangement, and but for magnetic metals and some other magnets set the film's thinning and inner displacements and each slab's far face, which DFT holds as they are. r²SCAN+rVV10 in our DFT code (PAW, 480 eV, dipole correction) relaxed up to 6 Å on each side of the interface, and the same atoms of each slab alone, for up to three pairs of endings. The values are those of the pair with the highest work of separation less the cost of its two cuts, which is the potential's less what the bare slabs gain in DFT. Band edges are those of the unstrained bulk crystals in HSE06, plus any spin–orbit shift, lined up by the atoms' potentials in each slab's middle, and followed to the interface along any field there. The spin–orbit shifts of BiF₃ are HSE06's own, on that build. They're how far the whole zone's edges move, against the mean potential, when the coupling is turned on. The spin–orbit shifts of GeS are from r²SCAN in VASP.", "check_against_measurements": {"summary": "The valence offsets were compared with published measurements on 103 pairs, whatever face was measured, and the conduction offsets on 40, many of them derived from measured gaps. They were 0.91 and 0.93 eV off (root mean square). Half of the valence offsets were within 0.38 eV, but 19 missed by over 1 eV, and the worst by 3.9 eV. Sorted afterwards, those with a face that is said to be made neutral by a partly filled plane, or with a warning of a field, did no better than predicting no change, and those with a gap of over 6 eV were about 1.2 eV off. The work and the dipole are unchecked. About a fifth of the library was added after this comparison: most of its magnets, ordered alloys and semimetals, every crystal of over 24 atoms, and those with Pr, Nd or a noble gas.", "properties": {"valence offset": {"bar": "missed, with a mean error in a change of 0.92 eV, against a bar of 0.35 and 1.76 for predicting no change", "least_change_taken_as_resolved": "0.95 eV"}, "conduction offset": {"bar": "missed, with a mean error in a change of 0.70 eV, against a bar of 0.35 and 1.42 for predicting no change", "least_change_taken_as_resolved": "0.95 eV"}}}, "warnings": ["Nothing tests how far the two crystals would react in time, or whether this interface could be grown. Other faces, endings or oxygen contents can give very different values."], "caution": "Some of these results are doubtful; see the notes after them.", "substrate": {"formula": "BiF3", "space_group": "Pnma", "lattice_lengths_A": [6.781, 7.146, 4.369], "face": "(100)", "cells_in_the_ending": 1, "outer_planes_before_relaxing": "BiF₂, F₂ at 1.1 Å, BiF₂ at 2.1 Å", "on_the_relaxed_bare_face": "each element's outermost atom lies at a depth of 0.0 Å for F and 0.4 Å for Bi", "hse06_gap_eV": 5.42, "r2scan_rvv10_gap_without_spin_orbit_coupling_eV": 5.67, "spin_orbit_coupling_included": true, "bare_ionisation_energy_eV": 8.37, "bare_electron_affinity_eV": 2.95}, "film": {"formula": "GeS", "space_group": "Pnma", "lattice_lengths_A": [10.519, 3.602, 4.409], "face": "(100)", "cells_in_the_ending": 1, "outer_planes_before_relaxing": "GeS, GeS at 2.5 Å", "on_the_relaxed_bare_face": "each element's outermost atom lies at a depth of 0.0 Å for Ge and 0.3 Å for S", "note": "The lattice lengths are the unstrained crystal's, and the bare levels the strained film's.", "hse06_gap_eV": 1.69, "r2scan_rvv10_gap_without_spin_orbit_coupling_eV": 1.3, "spin_orbit_coupling_included": true, "bare_ionisation_energy_eV": 5.13, "bare_electron_affinity_eV": 3.44}, "fit": "2 cells of GeS(100) on 1 of BiF₃(100), with [001] along [001], in 31.2 Å² and 88 atoms; the film is strained by −0.8% and −0.9% in the plane and +0.5% along its normal", "values": {"valence_offset_eV": 3.01, "conduction_offset_eV": -0.72, "work_of_separation_J_per_m2": 0.47, "shortest_distance_across_A": 2.75, "interface_dipole_eV": -0.23, "alignment": "straddling (type I), with the lower conduction edge in GeS and the higher valence edge in GeS"}, "standard_errors": {}, "definitions": {"valence_offset_eV": "The film's valence edge less the substrate's.", "conduction_offset_eV": "The film's conduction edge less the substrate's.", "work_of_separation_J_per_m2": "The energy to part the interface into two relaxed slabs, with the film still strained.", "shortest_distance_across_A": "The shortest distance between an atom of the substrate and one of the film.", "interface_dipole_eV": "How far joining raises the film's levels against the substrate's, from where a common vacuum level puts them."}, "search": ["the learned potential PET-MAD, with D3's dispersion, relaxed 32 placings of 2 pairs of endings, and has a work of separation of 0.48 J/m² for this one", "BiF₃ ends, before relaxing and in one cell of its face, in BiF₂, F₂ at 1.1 Å, BiF₂ at 2.1 Å", "GeS ends, before relaxing and in one cell of its face, in GeS, GeS at 2.5 Å"], "other_endings": ["in the same DFT with BiF₃ ending in F, BiF₂ at 1.1 Å, BiF₂ at 2.5 Å (the cut goes through a plane of F₂, and leaves it partly filled, with F), which ranks 0.08 J/m² behind: valence offset +3.65 eV, conduction offset −0.08 eV, dipole −0.57 eV and work of separation 0.34 J/m², with a bare ionisation energy of 9.35 eV for BiF₃ and Ge–F nearest across (its joined cell's furthest atom, of F, moved 0.34 Å)"], "bonding": "shortest distance across 2.75 Å (Ge–F, the film's atom first); contacts within 1.17 times their covalent radii and 0.7 Å of both atoms' shortest: none", "structure": {"cell_A": [[4.369, 0.0, 0.0], [0.0, 7.146, 0.0], [0.0, 0.0, 60.48]], "symbols": "F F Bi F F Bi F F F F Bi F F Bi F F F F Bi F F Bi F F F F Bi F F Bi F F F F Bi F F Bi F F F F Bi F F Bi F F Ge S S Ge Ge S S Ge Ge S S Ge Ge S S Ge Ge S S Ge Ge S S Ge Ge S S Ge Ge S S Ge Ge S S Ge Ge S S Ge", "substrate_atoms": 48, "positions_from_the_learned_potential_A": [[2.8, 3.28, 7.42], [2.81, 0.3, 7.42], [2.0, 5.36, 7.89], [0.53, 1.8, 8.5], [4.03, 5.36, 8.64], [2.78, 1.79, 9.15], [1.82, 4.11, 9.66], [1.81, 6.61, 9.66], [3.98, 3.14, 10.88], [3.97, 0.44, 10.88], [0.25, 5.36, 11.19], [1.94, 1.79, 11.96], [2.5, 5.36, 12.1], [4.07, 1.79, 12.88], [0.43, 4.06, 13.1], [0.43, 6.66, 13.1], [2.61, 3.09, 14.27], [2.61, 0.49, 14.27], [1.89, 5.36, 14.5], [0.3, 1.79, 15.29], [4.07, 5.36, 15.48], [2.48, 1.79, 16.27], [1.76, 4.06, 16.5], [1.76, 6.66, 16.5], [3.94, 3.09, 17.66], [3.94, 0.49, 17.66], [0.3, 5.36, 17.89], [1.88, 1.79, 18.68], [2.48, 5.36, 18.87], [4.07, 1.79, 19.66], [0.43, 4.06, 19.89], [0.43, 6.66, 19.89], [2.61, 3.09, 21.05], [2.61, 0.49, 21.05], [1.89, 5.36, 21.28], [0.3, 1.78, 22.08], [4.12, 5.36, 22.23], [2.45, 1.79, 22.98], [1.78, 4.02, 23.27], [1.78, 6.7, 23.28], [3.98, 3.05, 24.5], [3.97, 0.53, 24.5], [0.52, 5.36, 24.89], [1.81, 1.79, 25.53], [2.64, 5.36, 25.63], [4.17, 1.79, 26.32], [0.6, 3.91, 26.7], [0.6, 6.82, 26.7], [3.35, 3.59, 53.06], [0.59, 1.8, 52.76], [2.79, 3.59, 50.71], [1.18, 1.81, 50.42], [0.19, 3.58, 47.68], [2.96, 1.8, 47.39], [0.77, 3.59, 45.3], [2.38, 1.8, 45.01], [3.46, 3.62, 42.39], [0.69, 1.83, 42.1], [2.87, 3.62, 40.02], [1.27, 1.84, 39.73], [0.19, 3.58, 37.11], [2.96, 1.8, 36.82], [0.77, 3.59, 34.74], [2.38, 1.8, 34.45], [3.4, 3.61, 31.7], [0.66, 1.8, 31.45], [2.83, 3.58, 29.33], [1.27, 1.8, 29.17], [3.35, 0.02, 53.06], [0.59, 5.38, 52.76], [2.79, 0.02, 50.71], [1.18, 5.38, 50.42], [0.19, 0.01, 47.68], [2.96, 5.37, 47.39], [0.77, 0.01, 45.3], [2.38, 5.37, 45.01], [3.46, 0.05, 42.39], [0.69, 5.41, 42.1], [2.87, 0.05, 40.02], [1.27, 5.41, 39.73], [0.19, 0.01, 37.11], [2.96, 5.37, 36.82], [0.77, 0.01, 34.74], [2.38, 5.37, 34.45], [3.41, 7.14, 31.7], [0.64, 5.37, 31.43], [2.83, 0.02, 29.33], [1.14, 5.37, 28.95]], "relaxed_positions_A": [[2.8, 3.28, 7.42], [2.81, 0.3, 7.42], [2.0, 5.36, 7.89], [0.53, 1.8, 8.5], [4.03, 5.36, 8.64], [2.78, 1.79, 9.15], [1.82, 4.11, 9.66], [1.81, 6.61, 9.66], [3.98, 3.14, 10.88], [3.97, 0.44, 10.88], [0.25, 5.36, 11.19], [1.94, 1.79, 11.96], [2.5, 5.36, 12.1], [4.07, 1.79, 12.88], [0.43, 4.06, 13.1], [0.43, 6.66, 13.1], [2.61, 3.09, 14.27], [2.61, 0.49, 14.27], [1.89, 5.36, 14.5], [0.3, 1.79, 15.29], [4.07, 5.36, 15.48], [2.48, 1.79, 16.27], [1.76, 4.06, 16.5], [1.76, 6.66, 16.5], [3.94, 3.09, 17.66], [3.94, 0.49, 17.66], [0.3, 5.36, 17.89], [1.88, 1.79, 18.68], [2.48, 5.36, 18.87], [4.07, 1.79, 19.66], [0.43, 4.06, 19.89], [0.43, 6.66, 19.89], [2.61, 3.09, 21.05], [2.61, 0.49, 21.05], [1.89, 5.36, 21.28], [0.31, 1.79, 22.06], [4.11, 5.36, 22.22], [2.46, 1.79, 22.98], [1.76, 4.02, 23.27], [1.76, 6.7, 23.27], [3.95, 3.05, 24.49], [3.95, 0.53, 24.49], [0.52, 5.36, 24.88], [1.78, 1.79, 25.48], [2.62, 5.36, 25.61], [4.15, 1.79, 26.3], [0.59, 3.9, 26.67], [0.59, 6.82, 26.67], [3.32, 3.58, 52.94], [0.55, 1.8, 52.64], [2.75, 3.58, 50.59], [1.15, 1.8, 50.3], [0.15, 3.57, 47.56], [2.92, 1.79, 47.27], [0.74, 3.58, 45.18], [2.34, 1.79, 44.89], [3.42, 3.61, 42.28], [0.65, 1.83, 41.98], [2.84, 3.62, 39.9], [1.24, 1.83, 39.61], [0.15, 3.57, 36.99], [2.92, 1.79, 36.7], [0.74, 3.58, 34.62], [2.34, 1.79, 34.33], [3.44, 3.6, 31.64], [0.68, 1.79, 31.39], [2.87, 3.57, 29.26], [1.31, 1.79, 29.11], [3.32, 0.01, 52.94], [0.55, 5.37, 52.64], [2.75, 0.01, 50.59], [1.15, 5.37, 50.3], [0.15, 0.0, 47.56], [2.92, 5.36, 47.27], [0.74, 0.01, 45.18], [2.34, 5.36, 44.89], [3.42, 0.04, 42.28], [0.65, 5.4, 41.98], [2.84, 0.04, 39.9], [1.24, 5.4, 39.61], [0.15, 0.0, 36.99], [2.92, 5.36, 36.7], [0.74, 0.01, 34.62], [2.34, 5.36, 34.33], [3.44, 7.13, 31.64], [0.67, 5.37, 31.38], [2.87, 0.01, 29.26], [1.19, 5.36, 28.93]], "largest_force_eV_per_A": 0.069}, "notes_on_the_results": {"warnings": ["The comparison with measurements had no search of the whole zone, and took every spin–orbit shift from r²SCAN, so it doesn't test how the edges of BiF₃ are found here."]}, "run_times": ["structure search with the learned potential PET-MAD and D3 (88 atoms): 225 s on 16 vCPUs (AMD EPYC).", "r²SCAN+rVV10 potentials and edges of a bulk crystal in our DFT code, 2 runs (8 to 16 atoms): 6 s each on 16 vCPUs (AMD EPYC, Intel Xeon).", "HSE06 band edges of a bulk crystal in our DFT code, 2 runs (8 to 16 atoms): 6 to 12 s each on 16 vCPUs (AMD EPYC, Intel Xeon).", "r²SCAN+rVV10 relaxation of a slab in our DFT code, 5 runs (40 to 88 atoms): 23 to 550 s each on 16 vCPUs (AMD EPYC, Intel Xeon).", "r²SCAN+rVV10 single point of a slab in our DFT code, 5 runs (40 to 88 atoms): 17 to 179 s each on 16 vCPUs (AMD EPYC, Intel Xeon).", "HSE06 band edges of BiF₃, at listed points and over the zone, in our DFT code (16 atoms): 13 s on 16 vCPUs (AMD EPYC).", "HSE06 band edges of BiF₃ over the zone, without and with spin–orbit coupling, each started from r²SCAN, in our DFT code (16 atoms): 72 s on 16 vCPUs (Intel Xeon).", "HSE06 band edges of GeS, at listed points and over the zone, in our DFT code (8 atoms): 12 s on 16 vCPUs (AMD EPYC)."]}